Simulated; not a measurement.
{"material": "R-3m RbLuO₂(10-14) on R3m GeTe(11-20)", "family": "junctions of semiconductors and insulators", "design": {"substrate": "GeTe", "film": "RbLuO2", "fit": 1}, "method": "One abrupt interface between two stoichiometric slabs in vacuum, at 0 K, with the film strained to the substrate. Indices are on the axes of each space group's standard setting. Each crystal was relaxed beforehand in r²SCAN+rVV10 in VASP. The learned potential PET-MAD ranked its faces and endings, and with D3 chose the arrangement, and but for magnetic metals and some other magnets set the film's thinning and inner displacements and each slab's far face, which DFT holds as they are. r²SCAN+rVV10 in our DFT code (PAW, 480 eV, dipole correction) relaxed up to 6 Å on each side of the interface, and the same atoms of each slab alone, for up to three pairs of endings. The values are those of the pair with the highest work of separation less the cost of its two cuts, which is the potential's less what the bare slabs gain in DFT. Band edges are those of the unstrained bulk crystals in HSE06, plus any spin–orbit shift, lined up by the atoms' potentials in each slab's middle, and followed to the interface along any field there. The spin–orbit shifts of GeTe are HSE06's own, on that build. They're how far the whole zone's edges move, against the mean potential, when the coupling is turned on. The spin–orbit shifts of RbLuO₂ are from r²SCAN in VASP.", "check_against_measurements": {"summary": "The valence offsets were compared with published measurements on 103 pairs, whatever face was measured, and the conduction offsets on 40, many of them derived from measured gaps. They were 0.91 and 0.93 eV off (root mean square). Half of the valence offsets were within 0.38 eV, but 19 missed by over 1 eV, and the worst by 3.9 eV. Sorted afterwards, those with a face that is said to be made neutral by a partly filled plane, or with a warning of a field, did no better than predicting no change, and those with a gap of over 6 eV were about 1.2 eV off. The work and the dipole are unchecked. About a fifth of the library was added after this comparison: most of its magnets, ordered alloys and semimetals, every crystal of over 24 atoms, and those with Pr, Nd or a noble gas.", "properties": {"valence offset": {"bar": "missed, with a mean error in a change of 0.92 eV, against a bar of 0.35 and 1.76 for predicting no change", "least_change_taken_as_resolved": "0.95 eV"}, "conduction offset": {"bar": "missed, with a mean error in a change of 0.70 eV, against a bar of 0.35 and 1.42 for predicting no change", "least_change_taken_as_resolved": "0.95 eV"}}}, "known_limit": "Where our DFT code holds a lanthanide's 4f shell in the core, it uses pslibrary's PAW files with an added f projector. That projector was set by agreement with VASP, so a repeat in VASP isn't wholly independent. Our DFT code often warns that a k-mesh, which is shifted off Γ, lacks the crystal's symmetry. For 107 bulk crystals with that warning, the HSE06 gaps were within 0.1 eV of VASP's. Its effect on the slabs is untested.", "warnings": ["The 4f electrons of Lu are held in the core, as for a trivalent atom, by pslibrary's PAW files with an added f projector that was set by agreement with VASP.", "Nothing tests how far the two crystals would react in time, or whether this interface could be grown. Other faces, endings or oxygen contents can give very different values."], "caution": "Some of these results are doubtful; see the notes after them.", "substrate": {"formula": "GeTe", "space_group": "R3m", "lattice_lengths_A": [4.177, 4.177, 10.751], "face": "(11-20)", "cells_in_the_ending": 1, "outer_planes_before_relaxing": "GeTe, GeTe at 2.1 Å", "on_the_relaxed_bare_face": "each element's outermost atom lies at a depth of 0.0 Å for Te and 0.2 Å for Ge", "hse06_gap_eV": 0.6, "r2scan_rvv10_gap_without_spin_orbit_coupling_eV": 0.55, "spin_orbit_coupling_included": true, "bare_ionisation_energy_eV": 4.65, "bare_electron_affinity_eV": 4.05}, "film": {"formula": "RbLuO2", "space_group": "R-3m", "lattice_lengths_A": [3.366, 3.366, 19.334], "face": "(10-14)", "cells_in_the_ending": 1, "outer_planes_before_relaxing": "RbLuO, O at 0.5 Å, RbLuO at 2.7 Å", "on_the_relaxed_bare_face": "each element's outermost atom lies at a depth of 0.0 Å for Rb, 0.3 Å for O and 0.6 Å for Lu", "note": "The lattice lengths are the unstrained crystal's, and the bare levels the strained film's.", "hse06_gap_eV": 5.17, "r2scan_rvv10_gap_without_spin_orbit_coupling_eV": 4.17, "spin_orbit_coupling_included": true, "bare_ionisation_energy_eV": 4.69, "bare_electron_affinity_eV": -0.48}, "fit": "3 cells of RbLuO₂(10-14) on 3 of GeTe(11-20), with [20-2-1] along [1-102], in 77.8 Å² and 162 atoms; the film is strained by +2.9% and −0.6% in the plane and −0.4% along its normal", "values": {"valence_offset_eV": -2.34, "conduction_offset_eV": 2.23, "work_of_separation_J_per_m2": 0.62, "shortest_distance_across_A": 1.81, "interface_dipole_eV": -2.3, "alignment": "straddling (type I), with the lower conduction edge in GeTe and the higher valence edge in GeTe"}, "standard_errors": {}, "definitions": {"valence_offset_eV": "The film's valence edge less the substrate's.", "conduction_offset_eV": "The film's conduction edge less the substrate's.", "work_of_separation_J_per_m2": "The energy to part the interface into two relaxed slabs, with the film still strained.", "shortest_distance_across_A": "The shortest distance between an atom of the substrate and one of the film.", "interface_dipole_eV": "How far joining raises the film's levels against the substrate's, from where a common vacuum level puts them."}, "search": ["the learned potential PET-MAD, with D3's dispersion, relaxed 32 placings, and has a work of separation of 0.68 J/m² for this one", "GeTe ends, before relaxing and in one cell of its face, in GeTe, GeTe at 2.1 Å", "RbLuO₂ ends, before relaxing and in one cell of its face, in RbLuO, O at 0.5 Å, RbLuO at 2.7 Å"], "other_endings": [], "bonding": "shortest distance across 1.81 Å (O–Ge, the film's atom first); contacts within 1.17 times their covalent radii and 0.7 Å of both atoms' shortest: O–Ge 1.3 per nm² at 1.81 Å, Lu–Ge 1.3 per nm² at 3.32 Å, Rb–Te 3.9 per nm² at 3.35–4.06 Å, Rb–Ge 2.6 per nm² at 3.43–3.74 Å, Lu–Te 2.6 per nm² at 3.45–3.73 Å", "structure": {"cell_A": [[4.6, 6.002, 0.0], [-8.358, 6.002, 0.0], [0.0, 0.0, 56.0]], "symbols": "Ge Te Ge Te Ge Te Ge Te Ge Te Ge Te Ge Te Ge Te Ge Te Ge Te Ge Te Ge Te Ge Te Ge Te Ge Te Ge Te Ge Te Ge Te Ge Te Ge Te Ge Te Ge Te Ge Te Ge Te Ge Te Ge Te Ge Te Ge Te Ge Te Ge Te Ge Te Ge Te Ge Te O Rb Lu O O Rb Lu O O Rb Lu O O Rb Lu O O Rb Lu O O Rb Lu O O Rb Lu O O Rb Lu O O Rb Lu O O Rb Lu O O Rb Lu O O Rb Lu O O Rb Lu O O Rb Lu O O Rb Lu O O Rb Lu O O Rb Lu O O Rb Lu O O Rb Lu O O Rb Lu O O Rb Lu O O Rb Lu O O Rb Lu O O Rb Lu O", "substrate_atoms": 66, "positions_from_the_learned_potential_A": [[-4.34, 6.07, 7.22], [0.07, 8.76, 6.95], [-1.96, 8.94, 8.83], [-6.56, 5.78, 9.02], [-4.13, 6.08, 11.29], [0.1, 8.8, 11.21], [-1.76, 8.99, 13.28], [-6.51, 5.79, 13.28], [-4.06, 5.99, 15.36], [0.11, 8.8, 15.36], [-1.76, 8.99, 17.45], [-6.51, 5.79, 17.45], [-4.06, 5.99, 19.54], [0.11, 8.8, 19.54], [-1.76, 8.99, 21.63], [-6.51, 5.79, 21.63], [-4.17, 6.0, 23.76], [0.12, 8.81, 23.68], [-1.81, 8.97, 25.97], [-6.45, 5.81, 25.89], [-4.28, 6.17, 27.51], [0.1, 8.77, 27.98], [4.3, 6.07, 7.22], [-4.25, 8.76, 6.95], [2.08, 2.94, 8.83], [2.08, 5.78, 9.02], [-0.09, 0.08, 11.29], [-4.22, 8.8, 11.21], [2.28, 2.99, 13.28], [2.13, 5.79, 13.28], [4.58, 5.99, 15.36], [-4.21, 8.8, 15.36], [2.28, 2.99, 17.45], [2.13, 5.79, 17.45], [4.58, 5.99, 19.54], [-4.21, 8.8, 19.54], [2.28, 2.99, 21.63], [2.13, 5.79, 21.63], [-0.02, 0.06, 23.69], [-4.21, 8.78, 23.68], [2.18, 2.97, 25.91], [2.11, 5.82, 25.78], [3.74, 6.38, 28.78], [-4.17, 8.92, 27.82], [-0.02, 6.07, 7.22], [-0.21, 2.76, 6.95], [-2.24, 2.94, 8.83], [-2.24, 5.78, 9.02], [0.19, 6.08, 11.29], [-0.18, 2.79, 11.21], [-2.04, 2.99, 13.28], [-2.19, 5.79, 13.28], [0.26, 5.99, 15.36], [-0.17, 2.79, 15.36], [-2.04, 2.99, 17.45], [-2.19, 5.79, 17.45], [0.26, 5.99, 19.54], [-0.17, 2.79, 19.54], [-2.04, 2.99, 21.63], [-2.19, 5.79, 21.63], [0.2, 6.05, 23.71], [-0.18, 2.83, 23.71], [-2.14, 3.0, 25.92], [-2.22, 5.84, 25.77], [0.99, 6.21, 28.17], [-0.17, 2.9, 27.8], [-3.68, 4.76, 48.73], [0.79, 7.88, 49.05], [-1.51, 4.84, 48.45], [-1.98, 7.09, 48.36], [-1.4, 4.97, 46.34], [-4.3, 4.1, 46.16], [-1.91, 7.19, 46.15], [0.33, 7.33, 45.88], [-1.9, 7.21, 43.88], [-1.94, 4.36, 43.63], [0.37, 7.36, 43.63], [-4.75, 3.52, 43.37], [0.41, 7.41, 41.39], [-2.41, 6.57, 41.14], [-4.7, 3.56, 41.14], [-2.44, 3.72, 40.89], [-4.66, 3.6, 38.91], [-0.09, 6.77, 38.65], [-2.39, 3.76, 38.65], [-2.91, 5.92, 38.4], [-2.35, 3.81, 36.42], [-0.57, 8.97, 36.17], [-2.86, 5.96, 36.16], [-0.6, 6.12, 35.91], [-2.81, 5.99, 33.94], [-2.83, 3.23, 33.67], [-0.6, 6.17, 33.67], [-1.12, 8.36, 33.44], [-0.54, 6.25, 31.47], [-0.51, 3.5, 31.03], [1.62, 6.44, 31.27], [-3.43, 2.53, 31.2], [-6.46, 6.76, 48.73], [-2.0, 9.88, 49.05], [-4.3, 6.84, 48.45], [-4.77, 9.09, 48.36], [-4.19, 6.97, 46.34], [-7.09, 6.1, 46.16], [-4.69, 9.19, 46.15], [-2.46, 9.33, 45.88], [-4.69, 9.21, 43.88], [-4.72, 6.37, 43.63], [-2.42, 9.36, 43.63], [-7.54, 5.52, 43.37], [-2.38, 9.41, 41.39], [-5.19, 8.57, 41.14], [-7.49, 5.56, 41.14], [-5.22, 5.72, 40.89], [-7.45, 5.61, 38.91], [-2.88, 8.77, 38.65], [-5.18, 5.76, 38.65], [-5.69, 7.92, 38.4], [-5.14, 5.81, 36.42], [-3.35, 10.97, 36.17], [-5.65, 7.96, 36.16], [-3.38, 8.12, 35.91], [-5.62, 7.99, 33.94], [-5.57, 5.24, 33.55], [-3.38, 8.13, 33.64], [-3.9, 10.35, 33.36], [-3.31, 8.17, 31.46], [-3.18, 5.42, 30.58], [-1.01, 8.5, 31.27], [-1.72, 10.54, 31.07], [-0.89, 2.76, 48.73], [3.57, 5.88, 49.05], [1.28, 2.84, 48.45], [0.8, 5.09, 48.36], [1.39, 2.97, 46.34], [-1.52, 2.1, 46.16], [0.88, 5.19, 46.15], [3.11, 5.33, 45.88], [0.88, 5.2, 43.88], [0.85, 2.36, 43.63], [3.16, 5.36, 43.63], [-1.96, 1.52, 43.37], [3.2, 5.41, 41.39], [0.38, 4.57, 41.14], [-1.92, 1.56, 41.14], [0.35, 1.72, 40.89], [-1.88, 1.6, 38.91], [2.69, 4.77, 38.65], [0.4, 1.76, 38.65], [-0.12, 3.92, 38.4], [0.44, 1.8, 36.42], [2.22, 6.97, 36.17], [-0.08, 3.96, 36.16], [2.19, 4.12, 35.91], [-0.04, 4.0, 33.92], [0.01, 1.19, 33.48], [2.21, 4.14, 33.63], [1.7, 6.35, 33.42], [2.25, 4.24, 31.46], [-6.12, 7.32, 30.39], [-3.84, 10.25, 31.21], [-0.73, 0.53, 30.65]], "relaxed_positions_A": [[-4.34, 6.07, 7.22], [0.07, 8.76, 6.95], [-1.96, 8.94, 8.83], [-6.56, 5.78, 9.02], [-4.13, 6.08, 11.29], [0.1, 8.8, 11.21], [-1.76, 8.99, 13.28], [-6.51, 5.79, 13.28], [-4.06, 5.99, 15.36], [0.11, 8.8, 15.36], [-1.76, 8.99, 17.45], [-6.51, 5.79, 17.45], [-4.06, 5.99, 19.54], [0.11, 8.8, 19.54], [-1.76, 8.99, 21.63], [-6.51, 5.79, 21.63], [-4.12, 6.02, 23.69], [0.1, 8.81, 23.71], [-1.81, 8.92, 25.99], [-6.57, 5.81, 26.01], [-4.28, 6.12, 27.48], [0.02, 8.58, 28.03], [4.3, 6.07, 7.22], [-4.25, 8.76, 6.95], [2.08, 2.94, 8.83], [2.08, 5.78, 9.02], [-0.09, 0.08, 11.29], [-4.22, 8.8, 11.21], [2.28, 2.99, 13.28], [2.13, 5.79, 13.28], [4.58, 5.99, 15.36], [-4.21, 8.8, 15.36], [2.28, 2.99, 17.45], [2.13, 5.79, 17.45], [4.58, 5.99, 19.54], [-4.21, 8.8, 19.54], [2.28, 2.99, 21.63], [2.13, 5.79, 21.63], [0.04, 0.03, 23.7], [-4.19, 8.8, 23.68], [2.25, 2.96, 25.86], [2.14, 5.82, 25.69], [3.75, 6.49, 28.77], [-4.18, 8.85, 27.83], [-0.02, 6.07, 7.22], [-0.21, 2.76, 6.95], [-2.24, 2.94, 8.83], [-2.24, 5.78, 9.02], [0.19, 6.08, 11.29], [-0.18, 2.79, 11.21], [-2.04, 2.99, 13.28], [-2.19, 5.79, 13.28], [0.26, 5.99, 15.36], [-0.17, 2.79, 15.36], [-2.04, 2.99, 17.45], [-2.19, 5.79, 17.45], [0.26, 5.99, 19.54], [-0.17, 2.79, 19.54], [-2.04, 2.99, 21.63], [-2.19, 5.79, 21.63], [0.18, 6.06, 23.66], [-0.16, 2.8, 23.71], [-2.09, 2.98, 25.82], [-2.22, 5.86, 25.72], [1.05, 6.11, 28.09], [-0.15, 3.05, 27.8], [-3.65, 4.73, 48.74], [0.81, 7.85, 49.06], [-1.48, 4.81, 48.46], [-1.96, 7.05, 48.36], [-1.37, 4.94, 46.34], [-4.28, 4.06, 46.16], [-1.88, 7.15, 46.15], [0.35, 7.3, 45.88], [-1.88, 7.17, 43.88], [-1.91, 4.33, 43.63], [0.39, 7.33, 43.63], [-4.72, 3.48, 43.37], [0.44, 7.37, 41.4], [-2.38, 6.53, 41.14], [-4.68, 3.53, 41.14], [-2.41, 3.68, 40.89], [-4.64, 3.57, 38.91], [-0.07, 6.73, 38.65], [-2.36, 3.73, 38.65], [-2.88, 5.89, 38.4], [-2.32, 3.77, 36.42], [-0.54, 8.93, 36.17], [-2.84, 5.93, 36.17], [-0.57, 6.09, 35.91], [-2.78, 5.97, 33.95], [-2.82, 3.19, 33.71], [-0.59, 6.13, 33.71], [-1.1, 8.3, 33.46], [-0.5, 6.2, 31.5], [-0.49, 3.46, 31.11], [1.62, 6.38, 31.35], [-3.41, 2.46, 31.22], [-6.44, 6.73, 48.74], [-1.97, 9.85, 49.06], [-4.27, 6.81, 48.46], [-4.74, 9.05, 48.36], [-4.16, 6.94, 46.34], [-7.06, 6.06, 46.16], [-4.67, 9.15, 46.15], [-2.43, 9.3, 45.88], [-4.66, 9.17, 43.88], [-4.7, 6.33, 43.63], [-2.39, 9.33, 43.63], [-7.51, 5.48, 43.37], [-2.35, 9.37, 41.4], [-5.17, 8.53, 41.14], [-7.46, 5.53, 41.14], [-5.2, 5.68, 40.89], [-7.42, 5.57, 38.91], [-2.85, 8.73, 38.65], [-5.15, 5.73, 38.65], [-5.67, 7.89, 38.4], [-5.11, 5.77, 36.42], [-3.33, 10.93, 36.17], [-5.62, 7.93, 36.17], [-3.36, 8.09, 35.91], [-5.58, 7.98, 33.94], [-5.55, 5.19, 33.6], [-3.35, 8.09, 33.69], [-3.87, 10.3, 33.39], [-3.28, 8.15, 31.49], [-3.2, 5.36, 30.65], [-0.99, 8.43, 31.33], [-1.69, 10.48, 31.11], [-0.86, 2.73, 48.74], [3.6, 5.85, 49.06], [1.3, 2.81, 48.46], [0.83, 5.05, 48.36], [1.41, 2.94, 46.34], [-1.49, 2.06, 46.16], [0.9, 5.15, 46.15], [3.14, 5.3, 45.88], [0.91, 5.17, 43.88], [0.88, 2.33, 43.63], [3.18, 5.33, 43.63], [-1.94, 1.48, 43.37], [3.22, 5.37, 41.4], [0.4, 4.53, 41.14], [-1.89, 1.53, 41.14], [0.38, 1.68, 40.89], [-1.85, 1.57, 38.91], [2.72, 4.73, 38.65], [0.42, 1.73, 38.65], [-0.1, 3.88, 38.4], [0.46, 1.77, 36.42], [2.24, 6.93, 36.17], [-0.05, 3.93, 36.17], [2.22, 4.09, 35.91], [-0.0, 3.97, 33.94], [0.05, 1.17, 33.57], [2.24, 4.11, 33.68], [1.71, 6.3, 33.44], [2.31, 4.24, 31.49], [-6.03, 7.36, 30.54], [-3.79, 10.2, 31.29], [-0.69, 0.48, 30.57]], "largest_force_eV_per_A": 0.022}, "notes_on_the_results": {"warnings": ["The joined cell has rearranged, moving an atom of Ge in GeTe by 1.3 Å, and another search could end elsewhere.", "The crystals have begun to react or mix, and the values include that. These atoms have lost at least half of their shortest bonds to their own crystal, and are bonded to the other: 1 Ge of GeTe (from Te to O).", "The comparison with measurements had no search of the whole zone, and took every spin–orbit shift from r²SCAN, so it doesn't test how the edges of GeTe are found here."]}, "run_times": ["structure search with the learned potential PET-MAD and D3 (162 atoms): 253 s on 16 vCPUs (AMD EPYC).", "r²SCAN+rVV10 potentials and edges of a bulk crystal in our DFT code (2 atoms): 11 s on 16 vCPUs (AMD EPYC).", "HSE06 band edges of a bulk crystal in our DFT code (2 atoms): 11 s on 16 vCPUs (AMD EPYC).", "r²SCAN+rVV10 potentials and edges of a bulk crystal in our DFT code (4 atoms): 2 s on 16 vCPUs (AMD EPYC).", "HSE06 band edges of a bulk crystal in our DFT code (4 atoms): 14 s on 16 vCPUs (AMD EPYC).", "r²SCAN+rVV10 relaxation of a slab in our DFT code, 3 runs (96 to 162 atoms): 281 to 7,317 s each on 16 vCPUs (Intel Xeon).", "r²SCAN+rVV10 single point of a slab in our DFT code, 2 runs (96 to 162 atoms): 145 to 1,545 s each on 16 vCPUs (AMD EPYC, Intel Xeon).", "r²SCAN+rVV10 relaxation of a slab in our DFT code (66 atoms): 67 s on 16 vCPUs (Intel Xeon).", "r²SCAN+rVV10 single point of a slab in our DFT code (66 atoms): 56 s on 16 vCPUs (Intel Xeon).", "HSE06 band edges of GeTe, at listed points and over the zone, in our DFT code (2 atoms): 11 s on 16 vCPUs (AMD EPYC).", "HSE06 band edges of GeTe over the zone, without and with spin–orbit coupling, each started from r²SCAN, in our DFT code (2 atoms): 110 s on 16 vCPUs (Intel Xeon).", "HSE06 band edges of RbLuO₂, at listed points and over the zone, in our DFT code (4 atoms): 18 s on 16 vCPUs (Intel Xeon)."]}